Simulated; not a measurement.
{"property": "migration barrier, by several methods", "host": "Al2O3", "host_structure": "θ-phase", "defect": "vacancy of O", "charge": 2, "unpaired_electrons": 0, "definition": "One hop of an atom of O into the fully charged vacancy, over the third shortest distance between two sites of that element (in r²SCAN's perfect crystal, 2.70 Å), counted from the lower of its two ends. It had one elastic band, and no other path or form was sought, so it needn't be the barrier to long-range diffusion. That charge needn't be the stable one. This hop joins two 3-fold coordinated sites. That element also has another sort of site, where the vacancy's energy isn't compared here.", "in_every_method": "The structures are r²SCAN's, in fixed supercells on the host's r²SCAN lattice, and the other methods' values are at those. A method shares the doubts of those that it builds on. There is no zero-point, thermal or spin–orbit term, and the two functionals have no added dispersion term. The supercells have no spin polarisation. A charged cell has a uniform background, and no correction, which would nearly cancel in a barrier.", "check_against_measurements": "The measured barriers were in cubic halides, LiH, MgO and SrTiO₃, and all but one were under 1 eV, so they say little of other oxides, nitrides or higher charges, whose errors may be several times as large.", "methods": [{"method": "r²SCAN", "program": "dft", "how": "Plane-wave PAW DFT at 520 eV, in 240 sites. The structures were relaxed with Γ alone, and the value is from single points with one mean-value k-point.", "known_error": "It missed 18 measured barriers of vacancies in simple salts and oxides by 0.10 eV on average (at worst 0.34 too low).", "barrier_eV": 2.76, "energies_of_the_band's_images_as_relaxed_eV": [0.0, 0.55, 1.6, 2.76, 1.59, 0.55, 0.0]}, {"method": "HSE06", "program": "dft", "how": "r²SCAN's value, plus the change from r²SCAN to HSE06 in self-consistent single points, in 100 sites at 520 eV with 2×2×2 k-points.", "known_error": "It missed 18 measured barriers of vacancies in simple salts and oxides by 0.12 eV on average (at worst 0.38 too low).", "barrier_eV": 2.86}, {"method": "RPA+ on r²SCAN's orbitals", "program": "dft", "how": "r²SCAN's value, plus the change from r²SCAN to exact exchange with random-phase correlation and a local short-range correction, evaluated once on r²SCAN's orbitals. That is for the whole cell of 100 sites at 500 eV, without the cores' correlation, at the one k-point (½, ½, 0).", "known_error": "It missed 18 measured barriers of vacancies in simple salts and oxides by 0.09 eV on average (at worst 0.33 too low). Another k-point moved its change by up to 0.24 eV in a test with a small gap, and by 0.03 or less in four others.", "barrier_eV": 2.73, "each_run_with_its_scf": ["8.6 minutes on 32 vCPUs, with 17 GiB", "8.3 minutes on 32 vCPUs, with 17 GiB"]}, {"method": "RPA+ on HSE06's orbitals", "program": "dft", "how": "HSE06's value, plus the change from HSE06 to exact exchange with random-phase correlation and a local short-range correction, evaluated once on HSE06's orbitals. That is for the whole cell of 100 sites at 500 eV, without the cores' correlation, at the one k-point (½, ½, 0).", "known_error": "It missed 18 measured barriers of vacancies in simple salts and oxides by 0.09 eV on average (at worst 0.34 too low). Other k-points moved its change by up to 0.05 eV in five hops in Si and Ge.", "barrier_eV": 2.74, "each_run_with_its_scf": ["12.6 minutes on 32 vCPUs, with 27 GiB", "13.3 minutes on 32 vCPUs, with 27 GiB"]}, {"method": "CCSD(T) embedded in RPA+", "program": "dft", "how": "The value in RPA+ on HSE06's orbitals, plus the change when coupled cluster with singles, doubles and perturbative triples replaces it for 56 electrons on and around 7 O and 5 Al, in the same cell and at the same k-point. It keeps about 8 to 11 virtual natural orbitals for each occupied one, with an MP2 correction for more. The rest of the crystal stays in RPA+.", "known_error": "It missed 18 measured barriers of vacancies in simple salts and oxides by 0.09 eV on average (at worst 0.34 too low). A larger region or more virtual orbitals moved it by up to 0.03 eV in five simple closed-shell hops.", "barrier_eV": 2.79, "each_run_with_its_scf_and_rpa": ["33.3 minutes on 32 vCPUs, with 38 GiB", "33.5 minutes on 32 vCPUs, with 37 GiB"]}], "warnings_in_those_runs": {"correlation_precision": "With these settings, the correlated method runs partly below double precision."}, "structures": {"about": "r²SCAN's places in the smaller cell, in Å, of the atoms near the change, at the minimum and then at the saddle, where like atoms are paired by nearness. A star marks CCSD(T)'s region.", "unit_cell_ang": [[0.0, 2.909, 0.0], [-1.365, 0.0, 5.451], [5.903, -1.455, 0.0]], "supercell_ang": [[4.539, -7.273, 5.452], [-4.539, -7.273, -5.452], [2.729, 0.0, -10.903]], "atoms": ["O* 0.00 0.00 0.00 → -0.24 0.08 1.25", "Al* 1.12 -1.97 3.07 → 0.48 -1.54 2.75", "Al* 1.12 1.97 3.07 → 0.45 1.50 2.69", "O* 0.85 -1.44 4.67 → 0.74 -1.40 4.45", "O* 0.85 1.44 4.67 → 0.72 1.39 4.41", "O* -0.34 -2.89 2.61 → -0.53 -2.92 2.51", "O* -0.34 2.88 2.61 → -0.54 2.92 2.50", "O* 1.75 -1.42 1.54 → 1.82 -1.45 1.63", "O* 1.75 1.42 1.54 → 1.84 1.47 1.63", "Al* -0.91 -1.46 -0.36 → -0.95 -1.54 -0.24", "Al* -0.91 1.46 -0.36 → -0.92 1.50 -0.18", "Al* 1.85 0.00 0.22 → 2.10 0.01 0.35", "O 2.92 2.80 3.37 → 3.28 2.93 3.41", "O 2.92 -2.80 3.37 → 3.26 -2.93 3.41", "Al -2.56 0.00 2.21 → -2.56 0.01 2.15", "O -2.18 1.42 0.92 → -2.31 1.48 0.88", "O -2.19 -1.42 0.92 → -2.29 -1.46 0.87", "Al 0.39 -4.45 2.86 → 0.40 -4.39 2.84", "Al 0.39 4.45 2.86 → 0.40 4.37 2.84", "Al 3.59 -1.42 2.13 → 3.62 -1.48 2.29", "Al 3.59 1.41 2.13 → 3.62 1.48 2.29", "O 2.16 -1.46 -0.90 → 2.08 -1.39 -0.83", "O 2.16 1.46 -0.90 → 2.09 1.40 -0.84", "O 0.84 -4.36 4.57 → 0.79 -4.34 4.54", "O 0.84 4.36 4.57 → 0.81 4.35 4.54", "O -1.34 -1.46 -2.07 → -1.21 -1.40 -1.95", "O -1.34 1.46 -2.07 → -1.19 1.39 -1.91", "O 3.20 0.00 3.34 → 3.30 0.00 3.39", "O 1.69 -4.38 1.60 → 1.75 -4.38 1.67", "O 1.69 4.38 1.60 → 1.75 4.38 1.66", "O 0.00 2.94 -0.13 → 0.07 2.92 0.00", "O 0.00 -2.94 -0.13 → 0.07 -2.92 0.00", "Al 0.50 -2.93 5.80 → 0.48 -2.90 5.67", "Al 0.50 2.93 5.80 → 0.49 2.89 5.65", "O 0.81 0.00 -2.87 → 0.87 0.00 -2.87", "O -2.54 1.40 3.37 → -2.56 1.40 3.34", "O -2.54 -1.40 3.37 → -2.55 -1.39 3.33", "Al 1.85 -2.92 0.20 → 1.93 -2.93 0.27", "Al 1.85 2.92 0.20 → 1.93 2.93 0.27", "Al -2.23 2.88 2.26 → -2.40 2.93 2.23", "Al -2.23 -2.88 2.26 → -2.39 -2.93 2.23", "Al 0.51 0.00 5.76 → 0.49 0.00 5.66"]}, "run_times": ["r²SCAN relaxation of the crystal, in the DFT code (10 atoms): 22 s on 16 vCPUs (AMD EPYC).", "r²SCAN relaxation, in the DFT code, 4 runs (99 to 239 atoms): 20 to 27 s each on 16 vCPUs (AMD EPYC).", "r²SCAN elastic band, in the DFT code, 2 runs (99 to 239 atoms): 47 to 82 s each on 32 vCPUs (AMD EPYC).", "r²SCAN single point, in the DFT code, 4 runs (99 to 239 atoms): 17 to 23 s each on 16 vCPUs (AMD EPYC).", "HSE06 single point, in the DFT code, 2 runs (99 atoms): 60 to 78 s each on 16 vCPUs (AMD EPYC).", "RPA+ single point on r²SCAN's orbitals, in the DFT code, 2 runs (99 atoms): 501 to 516 s each on 32 vCPUs (AMD EPYC).", "RPA+ single point on HSE06's orbitals, in the DFT code, 2 runs (99 atoms): 755 to 802 s each on 32 vCPUs (AMD EPYC).", "CCSD(T) within RPA+ single point on HSE06's orbitals, in the DFT code, 2 runs (99 atoms): 2,002 to 2,012 s each on 32 vCPUs (AMD EPYC)."]}